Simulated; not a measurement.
{"formula": "Ir2HfSn", "space_group": "P6_3/mmc", "property": "orbital make-up of the electronic states", "method": {"name": "r²SCAN, with Löwdin's projections of the states", "program": "our DFT code", "known_error": "In our tests on 61 crystals, our DFT code and VASP agreed within 0.05 eV on a centre and 1 point on a share nine times in ten, but another choice of orbitals often changes a share by 10 to 60% of itself, and typically moves a centre by 0.1 eV, or by 0.3 for an early metal's d and 0.7 for a metal's p."}, "notes": ["Our DFT code projects the states on free atoms' orbitals, made orthogonal by Löwdin's method, and our own script averages over energy, so counts and shares are approximate.", "A shell's centre is the mean energy of the middle 80% of its filled states, over all its element's atoms, and its marks are the means around their 10% and 90% points. Its count includes its share of the bonds, so a formally empty shell has one too.", "Energies are from the Fermi level, and states are counted down to −12 eV, or −17 for Hf 5d, Sn 5s and Sn 5p. A shell may have gaps between its marks, so its centre is a mean and needn't be a level. Weight in a distant band can pull a mark far out, and the centre too.", "Densities of states are of both spins, and are converged to about 5%, except beside narrow peaks and in dips. Those at the Fermi level are averaged over about 0.1 eV, so beside a steep edge they take in its tail.", "The rest of the states lies in shells that aren't named, such as most elements' outer s, or in no orbital, as between the atoms. Most metals' empty p shells aren't projected on, so their neighbours' counts and shares take in part of that weight.", "These states are calculated without spin–orbit coupling, which would split Hf 5d, Ir 5d and Sn 5p."], "values": {"filled_shells": {"Hf 5d": {"electrons_per_atom": 2.9, "centre_eV": -2.78, "lower_mark_eV": -6.3, "upper_mark_eV": -0.6}, "Ir 5d": {"electrons_per_atom": 8.1, "centre_eV": -2.99, "lower_mark_eV": -5.1, "upper_mark_eV": -0.9}, "Sn 5s": {"electrons_per_atom": 1.3, "centre_eV": -8.6, "lower_mark_eV": -10.2, "upper_mark_eV": -2.7}, "Sn 5p": {"electrons_per_atom": 2.7, "centre_eV": -4.26, "lower_mark_eV": -6.7, "upper_mark_eV": -1.0}}, "states_at_the_fermi_level_per_eV_per_atom": 0.62, "mean_states_per_eV_per_atom_in_ranges_from_the_fermi_level": {"−1.5 to 0 eV": 0.82, "−0.3 to 0 eV": 0.55, "0 to 0.3 eV": 0.59, "0 to 1.5 eV": 0.3}, "shares_at_the_fermi_level_percent": {"Ir 5d": 51, "Hf 5d": 23, "Sn 5p": 17, "Sn 5s": 1, "the rest": 8}, "states_at_the_fermi_level_per_eV_per_atom_of_its_element": {"Hf 5d": 0.57, "Ir 5d": 0.62, "Sn 5s": 0.021, "Sn 5p": 0.42}}, "structure": {"cell": {"a": 4.377, "c": 8.693}, "sites": [["Hf", "2c", "1/3", "2/3", 0.25], ["Ir", "4f", "1/3", "2/3", 0.5967], ["Sn", "2a", 0, 0, 0]], "relaxed_in": "r²SCAN", "starting_structure": "a guess, made by putting other elements into a known structure and scaling its cell"}, "ground_state": {"method": "r²SCAN", "program": "our DFT code", "energy_above_hull_meV_per_atom": 139, "magnetic_order": "none"}, "notes_on_the_results": {"notes": ["Within 1.5 eV of the Fermi level the density of states, per eV and atom and averaged over about 0.1 eV, is highest (1.31) at −0.80 eV. Within 1.5 eV of the Fermi level it is lowest (0.13) at +1.30 eV."]}, "run_times": {"this_property": ["Our DFT code, r²SCAN single point with density of states (8 atoms, 324 k-points, 2,312-point k-mesh for the density of states): 34 s on 4 vCPUs (AMD EPYC)."]}}